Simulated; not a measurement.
{"formula": "Y2PdAu3", "space_group": "Pmm2", "property": "Bader charges", "method": {"name": "r²SCAN, with Bader's analysis of the density", "program": "our DFT code", "known_error": "In our tests on over 100 crystals, our DFT code's and VASP's mean charges of an element differed by 0.01 e in the median, and by about 0.3 e at most, in perchlorates, where our DFT code's match a calculation with all the electrons."}, "notes": ["Sites are numbered by element in the order of the structure's list, and are given only where an element's atoms differ by 0.05 e or more.", "A Bader charge is not an oxidation state: in a salt it's usually smaller, and in an alloy it also counts how the atoms share the space.", "Our own script averages the atoms' charges, and gives any maximum of the density on a bond between two like atoms of a non-metal or metalloid to those atoms.", "Electrons between the atoms, as in an electride, count as an atom's unless the density has a maximum there.", "The values leave out spin–orbit coupling."], "caution": "The crystal's structure or ground state is in some doubt; see the notes after the results.", "structure": {"cell": {"a": 3.534, "b": 4.145, "c": 8.867}, "sites": [["Y", "1a", 0, 0, 0], ["Y", "1b", 0, 0.5, 0.4768], ["Pd", "1c", 0.5, 0, 0.3435], ["Au", "1c", 0.5, 0, 0.6443], ["Au", "1d", 0.5, 0.5, 0.1525], ["Au", "1d", 0.5, 0.5, 0.8421]], "relaxed_in": "r²SCAN", "starting_structure": "a guess, made by putting other elements into a known structure and scaling its cell"}, "values": {"mean_charges_e": {"Y": 1.83, "Pd": -0.84, "Au": -0.94}, "charges_of_unlike_sites_e": {"Au1": -0.89, "Au2": -1.03, "Au3": -0.9}, "mean_basin_volumes_Å3": {"Y": 15.3, "Pd": 22.4, "Au": 25.7}}, "ground_state": {"method": "r²SCAN", "program": "our DFT code", "energy_above_hull_meV_per_atom": 102, "magnetic_order": "none"}, "notes_on_the_results": {"notes": ["The remaining notes are on the crystal's structure and ground state.", "The crystal's relaxation moved far from the starting structure."]}, "run_times": {"this_property": ["Our DFT code, r²SCAN single point with Bader charges (6 atoms, 640 k-points): 32 s on 4 vCPUs (AMD EPYC)."]}}